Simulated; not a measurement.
{"material": "P-62m TaN(11-20) on R-3m MgCN₂(11-20)", "family": "metals on semiconductors and insulators", "design": {"substrate": "MgCN2", "film": "TaN", "fit": 1}, "method": "One abrupt interface between two stoichiometric slabs in vacuum, at 0 K, with the film strained to the substrate. Indices are on the axes of each space group's standard setting. Each crystal was relaxed beforehand in r²SCAN+rVV10 in VASP. The learned potential PET-MAD ranked its faces and endings, and with D3 chose the arrangement, and but for magnetic metals and some other magnets set the film's thinning and inner displacements and each slab's far face, which DFT holds as they are. r²SCAN+rVV10 in our DFT code (PAW, 480 eV, dipole correction) relaxed up to 6 Å on each side of the interface, and the same atoms of each slab alone, for up to three pairs of endings. The values are those of the pair with the highest work of separation less the cost of its two cuts, which is the potential's less what the bare slabs gain in DFT. That pair's bare film is then compared, by its shape, with a table, made once beforehand, of the substrates that this library's calculations relaxed for the same cut of its face. Here the most like of them lies clearly above the lowest in a cell that tiles this one, of those with no more paired anions. So the film is also started from that lowest slab, strained to fit, and relaxed and run in the same way as the search's. It ends 0.33 J/m² lower, so the work of separation, the film's bare levels and the dipole are that film's. Band edges are those of the unstrained bulk crystals in HSE06, plus any spin–orbit shift, lined up by the atoms' potentials in each slab's middle, and followed to the interface along any field there.", "check_against_measurements": {"summary": "The barriers were compared with published measurements on 249 pairs, whatever face was measured and with a pair's two barriers related by its measured gap, and were 0.45 eV off for electrons and 0.53 for holes (root mean square), with the largest misses on wide gaps. Their differences between two substrates under one metal beat predicting none, though for electrons only narrowly without the gaps of over 5 eV, but those between two metals on one substrate didn't: they were 0.44 eV off against 0.38, though 70% of those measured at 0.2 eV or more had the right sign. The works were compared with those of 62 pairs, mostly from liquid drops on ceramics or glass and then raised by 28% (the median by which the solid metals' calculated surface energies exceed their liquids' measured surface tensions), and were 0.76 J/m² too high on average, most of all on nitrides, SiC and diamond, and their differences were worse than predicting none (1.04 against 0.54 J/m²). The dipole is unchecked. Where two metals' barriers were calculated to differ by 0.65 eV or more, the measured difference was typically a third of that, so a ranking of metals is the calculation's, and may not hold in real contacts. The 25 electron barriers that were calculated at 0.6 eV or less, with 1.5 eV or more for holes, were 0.5 eV too low on average. About a fifth of the library was added after this comparison: most of its magnets, ordered alloys and semimetals, every crystal of over 24 atoms, and those with Pr, Nd or a noble gas. Eleven electron barriers with those metals, seven of them Cr's, were then 0.77 eV off, or 0.43 without Cr on BN, which was 2.2 eV too low. Three more were stopped unfinished.", "properties": {"electron barrier": {"bar": "missed, with an error in a change of substrate of 0.63 eV, against a bar of 0.40 and 1.31 for predicting no change", "least_change_taken_as_resolved": "0.65 eV"}, "hole barrier": {"bar": "missed, with an error in a change of substrate of 0.80 eV, against a bar of 0.40 and 1.71 for predicting no change", "least_change_taken_as_resolved": "0.8 eV"}}, "failed": {"a barrier's change between two metals on one substrate": "an error of 0.44 eV, against a bar of 0.40 and 0.38 for predicting no change", "work of separation": "an error in a change of 1.04 J/m², against a bar of 0.45 and 0.54 for predicting no change"}}, "known_limit": "Against measurements of liquid metals on crystals with a gap, this method's works of separation did worse than predicting no change. They are those of ideal, clean faces, and can be many times the measured ones, above all on diamond, SiC and nitrides. Our DFT code often warns that a k-mesh, which is shifted off Γ, lacks the crystal's symmetry. For 107 bulk crystals with that warning, the HSE06 gaps were within 0.1 eV of VASP's. Its effect on the slabs is untested.", "warnings": ["Nothing tests how far the two crystals would react in time, or whether this interface could be grown. Other faces, endings or oxygen contents can give very different values."], "caution": "Some of these results are doubtful; see the notes after them.", "substrate": {"formula": "MgCN2", "space_group": "R-3m", "lattice_lengths_A": [3.243, 3.243, 14.116], "face": "(11-20)", "cells_in_the_ending": 1, "outer_planes_before_relaxing": "MgCN₂, MgCN₂ at 1.6 Å", "on_the_relaxed_bare_face": "each element's outermost atom lies at a depth of 0.0 Å for C, 0.0 Å for N and 0.3 Å for Mg", "hse06_gap_eV": 5.03, "r2scan_rvv10_gap_without_spin_orbit_coupling_eV": 4.21, "spin_orbit_coupling_included": false, "bare_ionisation_energy_eV": 6.03, "bare_electron_affinity_eV": 1.01}, "film": {"formula": "TaN", "space_group": "P-62m", "lattice_lengths_A": [5.193, 5.193, 2.905], "face": "(11-20)", "cells_in_the_ending": 1, "outer_planes_before_relaxing": "N₂, N at 0.5 Å, Ta₃ at 1.0 Å, N₂ at 2.6 Å", "on_the_relaxed_bare_face": "each element's outermost atom lies at a depth of 0.0 Å for N and 0.6 Å for Ta", "note": "The lattice lengths are the unstrained crystal's, and the bare levels the strained film's.", "bare_work_function_eV": 5.11}, "fit": "3 cells of TaN(11-20) on 3 of MgCN₂(11-20), with [0001] along [4-40-1], in 79.3 Å² and 234 atoms; the film is strained by +3.4% and −2.2% in the plane and −0.1% along its normal", "values": {"electron_barrier_eV": null, "hole_barrier_eV": null, "work_of_separation_J_per_m2": null, "shortest_distance_across_A": 2.14, "interface_dipole_eV": null}, "standard_errors": {}, "definitions": {"electron_barrier_eV": "The substrate's conduction edge less the Fermi level.", "hole_barrier_eV": "The Fermi level less the substrate's valence edge.", "work_of_separation_J_per_m2": "The energy to part the interface into two relaxed slabs, with the film still strained.", "shortest_distance_across_A": "The shortest distance between an atom of the substrate and one of the film.", "interface_dipole_eV": "How far joining raises the film's levels against the substrate's, from where a common vacuum level puts them."}, "search": ["MgCN₂ ends, before relaxing and in one cell of its face, in MgCN₂, MgCN₂ at 1.6 Å", "TaN ends, before relaxing and in one cell of its face, in N₂, N at 0.5 Å, Ta₃ at 1.0 Å, N₂ at 2.6 Å"], "other_endings": [], "bonding": "shortest distance across 2.14 Å (N–Mg, the film's atom first); contacts within 1.17 times their covalent radii and 0.7 Å of both atoms' shortest: N–Mg 5.0 per nm² at 2.14–2.47 Å, Ta–N 2.5 per nm² at 2.43–2.49 Å", "structure": {"cell_A": [[-7.141, 5.219, 0.0], [-8.052, -5.219, 0.0], [0.0, 0.0, 44.8]], "symbols": "Mg C N N Mg C N N Mg C N N Mg C N N Mg C N N Mg C N N Mg C N N Mg C N N Mg C N N Mg C N N Mg C N N Mg C N N Mg C N N Mg C N N Mg C N N Mg C N N Mg C N N Mg C N N Mg C N N Mg C N N Mg C N N Mg C N N Mg C N N Mg C N N Mg C N N Mg C N N Mg C N N Mg C N N Mg C N N Mg C N N Mg C N N Mg C N N Mg C N N Mg C N N Mg C N N Mg C N N Ta Ta Ta N N N Ta Ta Ta N N N Ta Ta Ta N N N Ta Ta Ta N N N Ta Ta Ta N N N Ta Ta Ta N N N Ta Ta Ta N N N Ta Ta Ta N N N Ta Ta Ta N N N Ta Ta Ta N N N Ta Ta Ta N N N Ta Ta Ta N N N Ta Ta Ta N N N Ta Ta Ta N N N Ta Ta Ta N N N", "substrate_atoms": 144, "positions_from_the_learned_potential_A": [[-6.09, 2.61, 7.05], [-2.53, -0.0, 6.76], [-6.55, 0.65, 6.79], [-3.56, -0.65, 6.79], [-15.18, 0.0, 8.32], [-8.63, 2.61, 8.47], [-7.53, 3.12, 8.47], [-9.73, 2.09, 8.48], [-6.1, 2.61, 10.11], [-2.53, -0.0, 10.06], [-6.47, 0.47, 10.06], [-3.66, -0.47, 10.06], [-7.14, 5.22, 11.69], [-8.63, 2.61, 11.69], [-7.5, 3.06, 11.69], [-9.77, 2.16, 11.69], [-6.1, 2.61, 13.31], [-2.53, -0.0, 13.31], [-6.46, 0.45, 13.31], [-3.67, -0.45, 13.31], [-7.14, 5.22, 14.94], [-8.63, 2.61, 14.94], [-7.5, 3.06, 14.94], [-9.77, 2.16, 14.94], [-6.1, 2.61, 16.56], [-2.53, -0.0, 16.56], [-6.46, 0.45, 16.56], [-3.67, -0.45, 16.56], [-7.14, 5.22, 18.18], [-8.63, 2.61, 18.18], [-7.5, 3.06, 18.18], [-9.77, 2.16, 18.18], [-6.1, 2.6, 19.81], [-2.54, -0.01, 19.8], [-6.46, 0.43, 19.8], [-3.68, -0.47, 19.83], [-7.15, 5.2, 21.39], [-8.66, 2.6, 21.44], [-7.53, 3.05, 21.37], [-9.8, 2.15, 21.53], [-6.18, 2.62, 23.07], [-2.55, -0.01, 23.07], [-6.51, 0.45, 23.03], [-3.66, -0.51, 23.14], [-10.14, -0.16, 24.63], [-8.81, 2.59, 24.61], [-7.85, 3.27, 24.36], [-9.81, 1.91, 24.91], [-9.08, -2.61, 7.05], [-12.65, -0.0, 6.76], [-1.49, 0.65, 6.79], [-13.69, -0.65, 6.79], [-10.12, 0.0, 8.32], [-11.62, -2.61, 8.47], [-10.52, -2.1, 8.47], [-4.67, 2.09, 8.48], [-9.09, -2.61, 10.11], [-12.66, -0.0, 10.06], [-1.4, 0.47, 10.06], [-13.79, -0.47, 10.06], [-10.13, -0.0, 11.69], [-3.57, 2.61, 11.69], [-10.48, -2.16, 11.69], [-4.71, 2.16, 11.69], [-9.09, -2.61, 13.31], [-12.66, -0.0, 13.31], [-1.39, 0.45, 13.31], [-13.8, -0.45, 13.31], [-10.13, -0.0, 14.94], [-3.57, 2.61, 14.94], [-10.48, -2.16, 14.94], [-4.71, 2.16, 14.94], [-9.09, -2.61, 16.56], [-12.66, -0.0, 16.56], [-1.39, 0.45, 16.56], [-13.8, -0.45, 16.56], [-10.13, -0.0, 18.18], [-3.57, 2.61, 18.18], [-10.48, -2.16, 18.18], [-4.71, 2.16, 18.18], [-9.09, -2.6, 19.78], [-12.67, 0.01, 19.81], [-1.41, 0.44, 19.78], [-13.79, -0.46, 19.8], [-10.16, 0.0, 21.43], [-3.59, 2.61, 21.37], [-10.51, -2.14, 21.31], [-4.71, 2.14, 21.44], [-9.09, -2.63, 22.97], [-12.7, -0.01, 23.09], [-1.44, 0.49, 22.99], [-13.82, -0.5, 23.03], [-5.13, 0.05, 24.57], [-3.68, 2.57, 24.4], [-10.64, -2.14, 24.25], [-4.78, 2.07, 24.6], [-11.16, 2.61, 7.05], [-7.59, -0.0, 6.76], [-11.62, 0.65, 6.79], [-8.63, -0.65, 6.79], [-5.06, 0.0, 8.32], [-6.55, -2.61, 8.47], [-5.45, -2.1, 8.47], [-7.66, -3.12, 8.48], [-11.16, 2.61, 10.11], [-7.6, -0.0, 10.06], [-11.53, 0.47, 10.06], [-8.73, -0.47, 10.06], [-5.06, -0.0, 11.69], [-6.56, -2.61, 11.69], [-5.42, -2.16, 11.69], [-7.7, -3.06, 11.69], [-11.17, 2.61, 13.31], [-7.6, -0.0, 13.31], [-11.52, 0.45, 13.31], [-8.73, -0.45, 13.31], [-5.06, -0.0, 14.94], [-6.56, -2.61, 14.94], [-5.42, -2.16, 14.94], [-7.7, -3.06, 14.94], [-11.17, 2.61, 16.56], [-7.6, -0.0, 16.56], [-11.52, 0.45, 16.56], [-8.73, -0.45, 16.56], [-5.06, -0.0, 18.18], [-6.56, -2.61, 18.18], [-5.42, -2.16, 18.18], [-7.7, -3.06, 18.18], [-4.03, -2.61, 19.85], [-7.6, 0.0, 19.8], [-11.54, 0.47, 19.82], [-8.74, -0.43, 19.8], [-5.06, -0.01, 21.43], [-6.57, -2.62, 21.43], [-5.44, -2.16, 21.53], [-7.69, -3.08, 21.34], [-11.19, 2.59, 23.22], [-7.64, -0.02, 23.04], [-11.59, 0.49, 23.15], [-8.76, -0.48, 23.04], [-8.06, -5.17, 24.61], [-6.49, -2.57, 24.68], [-5.44, -1.99, 25.01], [-7.48, -3.15, 24.33], [-6.92, 3.24, 38.04], [-5.26, -1.67, 37.66], [-7.11, -4.01, 37.65], [-12.14, 1.51, 37.8], [-3.18, -1.45, 36.85], [-13.95, -0.77, 36.84], [-12.14, 1.5, 35.41], [-8.08, -5.18, 35.25], [-4.29, -0.53, 35.25], [-6.92, 3.24, 34.68], [-13.22, 0.18, 34.3], [-3.91, -2.4, 34.3], [-6.93, 3.23, 32.69], [-5.25, -1.69, 32.69], [-7.14, -4.02, 32.69], [-12.14, 1.49, 32.13], [-3.27, -1.61, 31.67], [-13.87, -0.62, 31.67], [-12.13, 1.52, 30.04], [-8.09, -5.18, 30.12], [-4.29, -0.54, 30.1], [-6.92, 3.22, 29.51], [-13.3, 0.12, 29.12], [-3.83, -2.33, 29.06], [-6.87, 3.3, 27.48], [-5.19, -1.68, 27.35], [-7.17, -4.02, 27.54], [-12.11, 1.48, 27.19], [-3.27, -1.42, 26.64], [-13.82, -0.54, 26.53], [-2.16, -0.23, 38.04], [-7.64, 0.07, 37.66], [-9.49, -2.27, 37.65], [-7.38, -1.97, 37.8], [-5.56, 0.29, 36.85], [-9.19, -4.25, 36.84], [-7.38, -1.98, 35.41], [-10.46, -3.44, 35.25], [-6.67, 1.21, 35.25], [-2.16, -0.24, 34.68], [-8.46, -3.3, 34.3], [-6.29, -0.66, 34.3], [-2.17, -0.24, 32.69], [-7.63, 0.05, 32.69], [-9.52, -2.28, 32.69], [-7.38, -1.99, 32.13], [-5.65, 0.13, 31.67], [-9.11, -4.1, 31.67], [-7.36, -1.98, 30.05], [-10.47, -3.43, 30.11], [-6.67, 1.2, 30.11], [-2.17, -0.24, 29.54], [-8.54, -3.37, 29.13], [-6.19, -0.61, 29.09], [-2.11, -0.18, 27.51], [-7.57, 0.08, 27.54], [-9.53, -2.29, 27.51], [-7.39, -1.98, 27.2], [-5.72, 0.19, 26.6], [-9.04, -4.1, 26.56], [-4.54, 1.5, 38.04], [-10.02, 1.81, 37.66], [-11.87, -0.53, 37.65], [-9.76, -0.23, 37.8], [-7.94, 2.03, 36.85], [-11.57, -2.51, 36.84], [-9.76, -0.24, 35.41], [-12.84, -1.7, 35.25], [-9.06, 2.95, 35.25], [-4.54, 1.5, 34.68], [-10.84, -1.56, 34.3], [-8.67, 1.08, 34.3], [-4.55, 1.5, 32.69], [-10.01, 1.78, 32.69], [-11.9, -0.54, 32.69], [-9.76, -0.25, 32.13], [-8.03, 1.87, 31.67], [-11.49, -2.36, 31.67], [-9.75, -0.22, 30.1], [-12.85, -1.7, 30.11], [-9.06, 2.94, 30.09], [-4.54, 1.51, 29.48], [-10.86, -1.57, 29.15], [-8.65, 1.12, 29.09], [-4.54, 1.54, 27.44], [-9.9, 1.88, 27.33], [-11.94, -0.55, 27.53], [-9.74, -0.24, 26.89], [-7.91, 1.88, 26.72], [-11.41, -2.32, 26.73]], "relaxed_positions_A": [[-6.09, 2.61, 7.05], [-2.53, -0.0, 6.76], [-6.55, 0.65, 6.79], [-3.56, -0.65, 6.79], [-15.18, 0.0, 8.32], [-8.63, 2.61, 8.47], [-7.53, 3.12, 8.47], [-9.73, 2.09, 8.48], [-6.1, 2.61, 10.11], [-2.53, -0.0, 10.06], [-6.47, 0.47, 10.06], [-3.66, -0.47, 10.06], [-7.14, 5.22, 11.69], [-8.63, 2.61, 11.69], [-7.5, 3.06, 11.69], [-9.77, 2.16, 11.69], [-6.1, 2.61, 13.31], [-2.53, 0.0, 13.31], [-6.46, 0.45, 13.31], [-3.67, -0.45, 13.31], [-7.14, 5.22, 14.94], [-8.63, 2.61, 14.94], [-7.5, 3.06, 14.94], [-9.77, 2.16, 14.94], [-6.1, 2.61, 16.56], [-2.53, 0.0, 16.56], [-6.46, 0.45, 16.56], [-3.67, -0.45, 16.56], [-7.14, 5.22, 18.18], [-8.63, 2.61, 18.18], [-7.5, 3.06, 18.18], [-9.77, 2.16, 18.18], [-6.1, 2.6, 19.81], [-2.53, -0.01, 19.81], [-6.45, 0.43, 19.81], [-3.67, -0.47, 19.83], [-7.15, 5.2, 21.4], [-8.65, 2.6, 21.45], [-7.52, 3.05, 21.39], [-9.79, 2.15, 21.53], [-6.16, 2.62, 23.08], [-2.54, -0.0, 23.07], [-6.49, 0.47, 23.04], [-3.66, -0.49, 23.13], [-10.12, -0.12, 24.59], [-8.79, 2.59, 24.62], [-7.81, 3.26, 24.43], [-9.8, 1.91, 24.87], [-9.08, -2.61, 7.05], [-12.65, -0.0, 6.76], [-1.49, 0.65, 6.79], [-13.69, -0.65, 6.79], [-10.12, 0.0, 8.32], [-11.62, -2.61, 8.47], [-10.52, -2.1, 8.47], [-4.67, 2.09, 8.48], [-9.09, -2.61, 10.11], [-12.66, -0.0, 10.06], [-1.4, 0.47, 10.06], [-13.79, -0.47, 10.06], [-10.13, 0.0, 11.69], [-3.57, 2.61, 11.69], [-10.48, -2.16, 11.69], [-4.71, 2.16, 11.69], [-9.09, -2.61, 13.31], [-12.66, 0.0, 13.31], [-1.39, 0.45, 13.31], [-13.8, -0.45, 13.31], [-10.13, 0.0, 14.94], [-3.57, 2.61, 14.94], [-10.48, -2.16, 14.94], [-4.71, 2.16, 14.94], [-9.09, -2.61, 16.56], [-12.66, 0.0, 16.56], [-1.39, 0.45, 16.56], [-13.8, -0.45, 16.56], [-10.13, 0.0, 18.18], [-3.57, 2.61, 18.18], [-10.48, -2.16, 18.18], [-4.71, 2.16, 18.18], [-9.09, -2.6, 19.78], [-12.66, 0.01, 19.81], [-1.4, 0.45, 19.78], [-13.79, -0.46, 19.8], [-10.16, 0.01, 21.43], [-3.58, 2.61, 21.39], [-10.5, -2.14, 21.34], [-4.71, 2.14, 21.44], [-9.07, -2.63, 22.99], [-12.69, -0.01, 23.08], [-1.42, 0.48, 23.0], [-13.81, -0.5, 23.04], [-5.13, 0.04, 24.59], [-3.62, 2.57, 24.44], [-10.58, -2.12, 24.34], [-4.72, 2.05, 24.6], [-11.16, 2.61, 7.05], [-7.59, -0.0, 6.76], [-11.62, 0.65, 6.79], [-8.63, -0.65, 6.79], [-5.06, 0.0, 8.32], [-6.55, -2.61, 8.47], [-5.45, -2.1, 8.47], [-7.66, -3.12, 8.48], [-11.16, 2.61, 10.11], [-7.6, -0.0, 10.06], [-11.53, 0.47, 10.06], [-8.73, -0.47, 10.06], [-5.06, 0.0, 11.69], [-6.56, -2.61, 11.69], [-5.42, -2.16, 11.69], [-7.7, -3.06, 11.69], [-11.17, 2.61, 13.31], [-7.6, 0.0, 13.31], [-11.52, 0.45, 13.31], [-8.73, -0.45, 13.31], [-5.06, 0.0, 14.94], [-6.56, -2.61, 14.94], [-5.42, -2.16, 14.94], [-7.7, -3.06, 14.94], [-11.17, 2.61, 16.56], [-7.6, 0.0, 16.56], [-11.52, 0.45, 16.56], [-8.73, -0.45, 16.56], [-5.06, 0.0, 18.18], [-6.56, -2.61, 18.18], [-5.42, -2.16, 18.18], [-7.7, -3.06, 18.18], [-4.03, -2.61, 19.85], [-7.59, 0.0, 19.81], [-11.53, 0.48, 19.82], [-8.74, -0.43, 19.81], [-5.05, -0.01, 21.44], [-6.56, -2.61, 21.44], [-5.42, -2.15, 21.53], [-7.68, -3.07, 21.35], [-11.19, 2.6, 23.23], [-7.62, -0.0, 23.04], [-11.57, 0.48, 23.12], [-8.74, -0.48, 23.04], [-8.06, -5.18, 24.62], [-6.47, -2.57, 24.64], [-5.42, -1.98, 24.95], [-7.47, -3.18, 24.36], [-6.93, 3.24, 38.1], [-5.28, -1.68, 37.72], [-7.12, -4.02, 37.71], [-12.15, 1.5, 37.87], [-3.2, -1.45, 36.91], [-13.96, -0.77, 36.9], [-12.15, 1.49, 35.48], [-8.1, -5.18, 35.31], [-4.31, -0.54, 35.31], [-6.94, 3.23, 34.74], [-13.24, 0.17, 34.36], [-3.92, -2.41, 34.36], [-6.94, 3.23, 32.75], [-5.26, -1.7, 32.75], [-7.15, -4.02, 32.75], [-12.15, 1.49, 32.2], [-3.29, -1.62, 31.73], [-13.88, -0.62, 31.73], [-12.15, 1.51, 30.14], [-8.1, -5.17, 30.17], [-4.32, -0.56, 30.15], [-6.93, 3.23, 29.61], [-13.29, 0.14, 29.16], [-3.88, -2.38, 29.12], [-6.91, 3.26, 27.57], [-5.24, -1.7, 27.36], [-7.16, -4.01, 27.53], [-12.13, 1.45, 27.03], [-3.28, -1.45, 26.69], [-13.88, -0.6, 26.6], [-2.17, -0.24, 38.1], [-7.66, 0.06, 37.72], [-9.5, -2.28, 37.71], [-7.39, -1.98, 37.87], [-5.58, 0.29, 36.91], [-9.2, -4.25, 36.9], [-7.39, -1.99, 35.48], [-10.48, -3.44, 35.31], [-6.69, 1.2, 35.31], [-2.17, -0.25, 34.74], [-8.48, -3.31, 34.36], [-6.3, -0.67, 34.36], [-2.18, -0.25, 32.75], [-7.64, 0.04, 32.75], [-9.53, -2.28, 32.75], [-7.39, -1.99, 32.2], [-5.67, 0.12, 31.73], [-9.12, -4.1, 31.73], [-7.39, -1.98, 30.14], [-10.47, -3.42, 30.17], [-6.69, 1.19, 30.17], [-2.18, -0.25, 29.65], [-8.53, -3.35, 29.16], [-6.24, -0.64, 29.14], [-2.16, -0.21, 27.61], [-7.59, 0.05, 27.56], [-9.55, -2.31, 27.51], [-7.43, -1.98, 27.08], [-5.73, 0.19, 26.64], [-9.07, -4.16, 26.62], [-4.55, 1.5, 38.1], [-10.04, 1.8, 37.72], [-11.88, -0.54, 37.71], [-9.77, -0.24, 37.87], [-7.96, 2.03, 36.91], [-11.58, -2.51, 36.9], [-9.77, -0.25, 35.48], [-12.86, -1.7, 35.31], [-9.07, 2.94, 35.31], [-4.56, 1.49, 34.74], [-10.86, -1.57, 34.36], [-8.69, 1.07, 34.36], [-4.56, 1.49, 32.75], [-10.02, 1.78, 32.75], [-11.91, -0.54, 32.75], [-9.77, -0.25, 32.2], [-8.05, 1.86, 31.73], [-11.5, -2.36, 31.73], [-9.76, -0.24, 30.16], [-12.85, -1.69, 30.16], [-9.08, 2.91, 30.15], [-4.56, 1.49, 29.61], [-10.89, -1.58, 29.19], [-8.66, 1.1, 29.16], [-4.57, 1.52, 27.56], [-9.94, 1.87, 27.35], [-11.95, -0.54, 27.54], [-9.78, -0.26, 26.92], [-7.97, 1.86, 26.78], [-11.47, -2.35, 26.82]], "largest_force_eV_per_A": 0.105}, "notes_on_the_results": {"warnings": ["Alone, the slab of TaN has rearranged, moving an atom of Ta by 1.5 Å. Its bare levels are that slab's, and the work is measured against it.", "The joined cell is the search's own, and wasn't started again from the lower bare film, so it may not be the lowest. A lower one would have a higher work, and could have another line-up and dipole.", "The comparison with measurements had each search's own bare slabs and joined cell, so it doesn't test a work that is found this way."], "why_null": "Values of work_of_separation_J_per_m2, electron_barrier_eV, hole_barrier_eV and interface_dipole_eV that aren't known to be sound are left out."}, "run_times": ["structure search with the learned potential PET-MAD and D3 (234 atoms): 1,071 s on 16 vCPUs (AMD EPYC).", "r²SCAN+rVV10 potentials and edges of a bulk crystal in our DFT code (4 atoms): 4 s on 16 vCPUs (AMD EPYC).", "HSE06 band edges of a bulk crystal in our DFT code (4 atoms): 6 s on 16 vCPUs (AMD EPYC).", "r²SCAN+rVV10 relaxation of a slab in our DFT code, 3 runs (90 to 234 atoms): 92 to 984 s each on 16 vCPUs (AMD EPYC, Intel Xeon).", "r²SCAN+rVV10 single point of a slab in our DFT code, 3 runs (90 to 234 atoms): 99 to 434 s each on 16 vCPUs (AMD EPYC).", "r²SCAN+rVV10 relaxation of the film that starts from the table's slab in our DFT code (90 atoms): 225 s on 16 vCPUs (Intel Xeon).", "r²SCAN+rVV10 single point of the film that starts from the table's slab in our DFT code (90 atoms): 153 s on 16 vCPUs (Intel Xeon).", "HSE06 band edges of MgCN₂, at listed points and over the zone, in our DFT code (4 atoms): 9 s on 16 vCPUs (AMD EPYC)."]}